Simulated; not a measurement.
{"subject": "Diffusion of H along the Σ9 (114)[1-10] symmetric tilt boundary of Mo (bcc)", "series": ["Solutes and the host's own atoms diffusing along the Σ9 (114)[1-10] symmetric tilt boundary of Mo (bcc), in which the moving element changes", "Diffusion of H along grain boundaries of Mo (bcc), in which the boundary changes", "Diffusion of H along the Σ9 (114)[1-10] symmetric tilt boundary of metals, in which the host changes"], "method": "Plane-wave PAW r²SCAN, at a cutoff of 510 eV, with no spin–orbit coupling, zero-point energy, tunnelling or entropy. The periodic cell has 144 sites and one defect, 8.9 Å from its images. Its size is fixed, as are the atoms at its second boundary, 13.6 Å away. The perfect crystal's cell has 128 sites, and meshes that are about as dense. A learned potential proposed the defect's forms and the hops between them, some of several atoms at once, within about 4.5 Å of the boundary. An optimiser of ours then relaxed on r²SCAN's forces the forms that might be lowest, and the forms and saddles of the lowest routes, aiming at 0.03 eV/Å, on 5 k-points and with a Gaussian smearing of 0.25 eV. Those runs had no spin. Each relaxed hop was traced from end to end, in steps that move no atom by more than about 0.7 Å, so a short one may have no points but its ends and its top. No frequencies were calculated. Each energy is a single point on 24 k-points, with a search for lower electronic states, extrapolated from a smearing of 0.15 eV. There the program solves a few k-points and interpolates to the rest, and the search's trials take a coarser mesh. The other methods are such single points on r²SCAN's deciding structures, on 24 k-points, scaled to their own volume of Mo: PBEsol (480 eV, lengths × 0.9932) and RPBE (480 eV, lengths × 1.008). Lengths, charges and moments are r²SCAN's. A route is a chain of hops that carries H on without end, at least partly along the named direction, and its migration barrier is its highest point over that defect's lowest form. Each activation energy counts from the lowest state in its own cell, so where the boundary binds the mover it can have a higher one than the crystal and still carry more. An activation energy adds the cost of forming that defect from the lowest state of H in the same cell, with the host's atoms taken from or given to the perfect crystal. H was made to travel only as an interstitial.", "known_errors": "In random cases without a gap, a second search, twice as hard and on another potential, changed the easiest direction's value by 0.03 eV on average (2% of the mean value), and by over 0.1 eV in 4 of 32, and the other direction's by 0.02 eV on average (1% of the mean value), and by over 0.1 eV in 3 of 32. In tests, mostly of metals' grain boundaries, a new search in a cell of about twice the area changed the easiest direction's value by 0.15 eV on average (8% of the mean value), and by over 0.1 eV in 7 of 12, and the other direction's by 0.13 eV on average (6% of the mean value), and by over 0.1 eV in 3 of 11. One ordered boundary or interface at 0 K isn't a real one, which is more disordered and has many routes.", "lab_check": "This sort missed its lab check, of activation energies in metals. Differences between guests in one metal were off by 0.41 eV, or 148% of their measured size. Differences between metals' self-diffusion were off by 0.50 eV, or 54% of their measured size. Most guests' measurements are of the triple product, which includes segregation, and were compared with the route's top over the guest in the perfect crystal. The median of three of our higher-energy boundaries stood for a polycrystal. Each was taken in its easiest direction, though a real polycrystal needs the harder ones too.", "clean_boundary": {"method": "r²SCAN", "crystal": "bcc", "sigma": 9, "disorientation_deg": 38.94, "energy_J_m2": 2.092, "excess_volume_A": 0.28, "work_of_separation_J_m2": 4.62, "roomiest_hole_radius_A": 2.16, "roomiest_hole_radius_in_the_bulk_A": 1.76, "repeat_in_coincidence_cells": 1, "found_by": "A search of 4,079 trials on interatomic potentials, ranked by the learned PET-MAD, varied the grains' slide, the boundary's number of atoms and its repeat, at the crystal's composition. r²SCAN relaxed the lowest candidates, and this is the lowest of those that ended soundly, or the simplest that ties with it."}, "in_the_perfect_crystal": [{"defect": "H on a site", "searched": {"PET-MAD": {"starts": 5, "forms": 1}, "r²SCAN": {"forms": 1}}, "forms": [{"form": "A", "H": {"neighbours_A": {"Mo": [1.88, 2.21, 2.23, 2.26, 2.28]}, "next_atom_beyond_those_A": 3.34, "Voronoi_volume_A3": 13.6, "from_the_nearest_Mo_site_A": 1.26, "Bader_charge_e": -0.41}, "over_the_lowest_form_eV": {"r²SCAN": 0.0}}], "lowest_form_over_the_lowest_state_of_H_here_eV": {"r²SCAN": 2.03, "PBEsol": 1.92, "RPBE": 1.8}}, {"defect": "H as an interstitial", "searched": {"PET-MAD": {"starts": 18, "forms": 1, "paths": 12}, "r²SCAN": {"forms": 1, "paths": 2, "further_tops_looked_at": 1}}, "forms": [{"form": "A", "H": {"neighbours_A": {"Mo": [1.83, 1.83, 1.83, 1.83]}, "next_atom_beyond_those_A": 2.85, "Voronoi_volume_A3": 8.8, "Bader_charge_e": -0.56}, "over_the_lowest_form_eV": {"r²SCAN": 0.0}}], "lowest_form_over_the_lowest_state_of_H_here_eV": {"r²SCAN": 0.0, "PBEsol": 0.0, "RPBE": 0.0}, "main_hops": [{"hop": 1, "between_forms": ["A", "A"], "atoms_that_move_A": [["H", 1.11]], "H_at_the_top": {"neighbours_A": {"Mo": [1.77, 1.77, 1.82]}, "next_atom_beyond_those_A": 2.28, "Voronoi_volume_A3": 8.8, "Bader_charge_e": -0.54}, "top_over_its_two_ends_eV": {"r²SCAN": [0.17, 0.17]}, "top_over_the_lowest_form_eV": {"r²SCAN": 0.17}}], "lowest_route_in_any_direction": {"hops_in_a_repeat": 3, "repeat_A": 2.74, "highest_hop": 1, "migration_barrier_eV": {"r²SCAN": 0.17, "PBEsol": 0.16, "RPBE": 0.16}}}], "at_the_boundary": [{"defect": "H on a site", "searched": {"PET-MAD": {"starts": 28, "forms": 11}, "r²SCAN": {"forms": 1}}, "forms": [{"form": "A", "H": {"height_A": 0.65, "neighbours_A": {"Mo": [1.95, 1.96, 2.08]}, "next_atom_beyond_those_A": 2.49, "Voronoi_volume_A3": 12.4, "from_the_nearest_Mo_site_A": 1.14, "Bader_charge_e": -0.46}, "over_the_lowest_form_eV": {"r²SCAN": 0.0}}], "lowest_form_over_the_lowest_state_of_H_here_eV": {"r²SCAN": 1.52, "PBEsol": 1.53, "RPBE": 1.44}}, {"defect": "H as an interstitial", "searched": {"PET-MAD": {"starts": 102, "forms": 62, "paths": 1291}, "r²SCAN": {"forms": 17, "paths": 17, "further_tops_looked_at": 37}}, "forms": [{"form": "A", "H": {"height_A": 0.11, "neighbours_A": {"Mo": [2.05, 2.09, 2.12, 2.15, 2.3, 2.47, 2.53]}, "next_atom_beyond_those_A": 3.44, "Voronoi_volume_A3": 10.1, "Bader_charge_e": -0.45}, "over_the_lowest_form_eV": {"r²SCAN": 0.0}}, {"form": "B", "H": {"height_A": 0.08, "neighbours_A": {"Mo": [2.05, 2.09, 2.15, 2.2, 2.22, 2.5, 2.5]}, "next_atom_beyond_those_A": 3.47, "Voronoi_volume_A3": 10.1, "Bader_charge_e": -0.45}, "over_the_lowest_form_eV": {"r²SCAN": 0.02}}, {"form": "C", "H": {"height_A": 1.14, "neighbours_A": {"Mo": [1.95, 1.95, 1.96, 1.99]}, "next_atom_beyond_those_A": 2.54, "Voronoi_volume_A3": 11.0, "Bader_charge_e": -0.5}, "over_the_lowest_form_eV": {"r²SCAN": 0.12}}, {"form": "D", "H": {"height_A": 1.61, "neighbours_A": {"Mo": [1.99, 2.07, 2.08, 2.08, 2.41, 2.46]}, "next_atom_beyond_those_A": 3.14, "Voronoi_volume_A3": 10.5, "Bader_charge_e": -0.46}, "over_the_lowest_form_eV": {"r²SCAN": 0.13}}, {"form": "E", "H": {"height_A": 2.94, "neighbours_A": {"Mo": [1.8, 1.8, 1.81, 1.89]}, "next_atom_beyond_those_A": 2.75, "Voronoi_volume_A3": 9.1, "Bader_charge_e": -0.57}, "over_the_lowest_form_eV": {"r²SCAN": 0.75}}, {"form": "F", "H": {"height_A": 3.14, "neighbours_A": {"Mo": [1.83, 1.84, 1.85, 1.85]}, "next_atom_beyond_those_A": 2.76, "Voronoi_volume_A3": 8.8, "Bader_charge_e": -0.54}, "over_the_lowest_form_eV": {"r²SCAN": 0.79}}, {"form": "G", "H": {"height_A": 3.72, "neighbours_A": {"Mo": [1.82, 1.83, 1.85, 1.86]}, "next_atom_beyond_those_A": 2.74, "Voronoi_volume_A3": 8.8, "Bader_charge_e": -0.54}, "over_the_lowest_form_eV": {"r²SCAN": 0.81}}, {"form": "H", "H": {"height_A": 4.27, "neighbours_A": {"Mo": [1.82, 1.83, 1.84, 1.86]}, "next_atom_beyond_those_A": 2.84, "Voronoi_volume_A3": 8.8, "Bader_charge_e": -0.55}, "over_the_lowest_form_eV": {"r²SCAN": 0.83}}, {"form": "I", "H": {"height_A": 3.93, "neighbours_A": {"Mo": [1.83, 1.83, 1.84, 1.84]}, "next_atom_beyond_those_A": 2.82, "Voronoi_volume_A3": 8.7, "Bader_charge_e": -0.55}, "over_the_lowest_form_eV": {"r²SCAN": 0.83}}], "lowest_form_over_the_lowest_state_of_H_here_eV": {"r²SCAN": 0.0, "PBEsol": 0.0, "RPBE": 0.0}, "main_hops": [{"hop": 1, "between_forms": ["D", "C"], "atoms_that_move_A": [["H", 1.3]], "H_at_the_top": {"height_A": 1.39, "neighbours_A": {"Mo": [1.9, 1.92, 1.94]}, "next_atom_beyond_those_A": 2.46, "Voronoi_volume_A3": 11.0, "Bader_charge_e": -0.48}, "top_over_its_two_ends_eV": {"r²SCAN": [0.12, 0.13]}, "top_over_the_lowest_form_eV": {"r²SCAN": 0.24}}, {"hop": 2, "between_forms": ["D", "C"], "atoms_that_move_A": [["H", 1.54]], "H_at_the_top": {"height_A": 1.39, "neighbours_A": {"Mo": [1.9, 1.92, 1.94]}, "next_atom_beyond_those_A": 2.46, "Voronoi_volume_A3": 11.0, "Bader_charge_e": -0.48}, "top_over_its_two_ends_eV": {"r²SCAN": [0.12, 0.13]}, "top_over_the_lowest_form_eV": {"r²SCAN": 0.24}}, {"hop": 3, "between_forms": ["A", "C"], "atoms_that_move_A": [["H", 1.97]], "H_at_the_top": {"height_A": 0.68, "neighbours_A": {"Mo": [1.87, 1.88, 1.89]}, "next_atom_beyond_those_A": 2.65, "Voronoi_volume_A3": 11.3, "Bader_charge_e": -0.46}, "top_over_its_two_ends_eV": {"r²SCAN": [0.27, 0.15]}, "top_over_the_lowest_form_eV": {"r²SCAN": 0.27}}, {"hop": 4, "between_forms": ["G", "H"], "atoms_that_move_A": [["H", 1.09]], "H_at_the_top": {"height_A": 4.05, "neighbours_A": {"Mo": [1.77, 1.79, 1.8]}, "next_atom_beyond_those_A": 2.29, "Voronoi_volume_A3": 8.9, "Bader_charge_e": -0.54}, "top_over_its_two_ends_eV": {"r²SCAN": [0.15, 0.13]}, "top_over_the_lowest_form_eV": {"r²SCAN": 0.96}}, {"hop": 5, "between_forms": ["F", "G"], "atoms_that_move_A": [["H", 1.13]], "H_at_the_top": {"height_A": 3.37, "neighbours_A": {"Mo": [1.77, 1.8, 1.83]}, "next_atom_beyond_those_A": 2.29, "Voronoi_volume_A3": 8.8, "Bader_charge_e": -0.53}, "top_over_its_two_ends_eV": {"r²SCAN": [0.17, 0.15]}, "top_over_the_lowest_form_eV": {"r²SCAN": 0.96}}, {"hop": 6, "between_forms": ["E", "I"], "atoms_that_move_A": [["H", 1.16]], "H_at_the_top": {"height_A": 3.53, "neighbours_A": {"Mo": [1.76, 1.78, 1.8]}, "next_atom_beyond_those_A": 2.26, "Voronoi_volume_A3": 8.7, "Bader_charge_e": -0.55}, "top_over_its_two_ends_eV": {"r²SCAN": [0.23, 0.15]}, "top_over_the_lowest_form_eV": {"r²SCAN": 0.98}}, {"hop": 7, "between_forms": ["H", "I"], "atoms_that_move_A": [["H", 1.09]], "H_at_the_top": {"height_A": 4.1, "neighbours_A": {"Mo": [1.77, 1.79, 1.83]}, "next_atom_beyond_those_A": 2.27, "Voronoi_volume_A3": 8.8, "Bader_charge_e": -0.54}, "top_over_its_two_ends_eV": {"r²SCAN": [0.16, 0.16]}, "top_over_the_lowest_form_eV": {"r²SCAN": 0.99}}], "lowest_route_along_[1-10]": {"hops_in_a_repeat": 5, "repeat_A": {"[1-10]": 4.46, "[22-1]": 0.0}, "highest_hop": 3, "migration_barrier_eV": {"r²SCAN": 0.27, "PBEsol": 0.31, "RPBE": 0.24}}, "lowest_route_along_[22-1]": {"hops_in_a_repeat": 7, "repeat_A": {"[1-10]": 2.23, "[22-1]": 4.73}, "highest_hop": 7, "migration_barrier_eV": {"r²SCAN": 0.99, "PBEsol": 1.05, "RPBE": 0.93}}}], "result": {"in the perfect crystal": {"carried_in_r²SCAN_by": "H as an interstitial", "activation_energy_eV": {"r²SCAN": 0.17, "PBEsol": 0.16, "RPBE": 0.16}}, "along [1-10]": {"carried_in_r²SCAN_by": "H as an interstitial", "activation_energy_eV": {"r²SCAN": 0.27, "PBEsol": 0.31, "RPBE": 0.24}}, "along [22-1]": {"carried_in_r²SCAN_by": "H as an interstitial", "activation_energy_eV": {"r²SCAN": 0.99, "PBEsol": 1.05, "RPBE": 0.93}}, "segregation_energy_eV_negative_if_bound": {"r²SCAN": -0.89, "PBEsol": -0.97, "RPBE": -0.84}, "easiest_top_over_the_lowest_state_in_the_perfect_crystal_eV": {"r²SCAN": -0.62, "PBEsol": -0.65, "RPBE": -0.6}, "easiest_direction_less_the_perfect_crystal_eV": {"r²SCAN": 0.1, "PBEsol": 0.15, "RPBE": 0.08}, "agreement": "The methods agree on the sign. In r²SCAN, PBEsol and RPBE the activation energy is higher along the boundary. They span 0.07 eV, or 47% of the largest.", "with_the_segregation_energy_counted": {"about": "That difference plus the segregation energy is the change in the activation energy of the flux of H, while it's dilute and in equilibrium with the perfect crystal. A strongly bound one soon fills its sites, and then gains less.", "easiest_direction_less_the_perfect_crystal_eV": {"r²SCAN": -0.79, "PBEsol": -0.82, "RPBE": -0.76}, "agreement": "The methods agree on the sign. In r²SCAN, PBEsol and RPBE that flux has a lower activation energy along the boundary. They span 0.06 eV, or 7% of the largest."}, "log10_rates": {"about": "The common logarithm of (kT/h) exp(−E/kT), per second, with that activation energy as E. The prefactor is assumed, and entropies and correlation are left out, so it may be off by a few powers of ten.", "at_100_C": {"easiest direction": {"r²SCAN": 9.2, "PBEsol": 8.7, "RPBE": 9.6, "spread": 0.9}, "perfect crystal": {"r²SCAN": 10.6, "PBEsol": 10.7, "RPBE": 10.7, "spread": 0.1}}, "at_400_C": {"easiest direction": {"r²SCAN": 11.1, "PBEsol": 10.8, "RPBE": 11.4, "spread": 0.6}, "perfect crystal": {"r²SCAN": 11.9, "PBEsol": 11.9, "RPBE": 11.9, "spread": 0.0}}}}, "structures": {"of": "H as an interstitial, at the boundary, relaxed in r²SCAN", "cell_A": [[8.9117, 0.0, 0.0], [0.0, 9.4523, 0.0], [0.0, 0.0, 27.2938]], "boundary_at_z_A": 13.65, "symbols": "Mo Mo Mo Mo Mo Mo Mo Mo Mo Mo Mo Mo Mo Mo Mo Mo Mo Mo Mo Mo Mo Mo Mo Mo Mo Mo Mo Mo Mo Mo Mo Mo Mo Mo Mo Mo Mo Mo Mo Mo Mo Mo Mo Mo Mo Mo Mo Mo Mo Mo Mo Mo Mo Mo Mo Mo Mo Mo Mo Mo Mo Mo Mo Mo Mo Mo Mo Mo Mo Mo Mo Mo Mo Mo Mo Mo Mo Mo Mo Mo Mo Mo Mo Mo Mo Mo Mo Mo Mo Mo Mo Mo Mo Mo Mo Mo Mo Mo Mo Mo Mo Mo Mo Mo Mo Mo Mo Mo Mo Mo Mo Mo Mo Mo Mo Mo Mo Mo Mo Mo Mo Mo Mo Mo Mo Mo Mo Mo Mo Mo Mo Mo Mo Mo Mo Mo Mo Mo Mo Mo Mo Mo Mo Mo H", "lowest_form_A": [[1.11, 3.7, 0.08], [1.11, 1.07, 0.3], [-1.11, 3.19, 1.47], [3.34, 0.53, 25.36], [-1.11, 3.08, 26.03], [5.57, 3.7, 0.08], [5.57, 1.07, 0.3], [3.34, 3.19, 1.47], [7.8, 0.53, 25.36], [3.34, 3.08, 26.03], [3.34, 8.43, 0.08], [3.34, 5.8, 0.3], [1.11, 7.92, 1.47], [5.57, 5.26, 25.36], [1.11, 7.8, 26.03], [7.8, 8.43, 0.08], [7.8, 5.8, 0.3], [5.57, 7.92, 1.47], [10.03, 5.26, 25.36], [5.57, 7.8, 26.03], [3.34, 0.63, 2.09], [1.12, 2.66, 2.86], [1.12, 0.06, 3.56], [3.34, 2.13, 4.35], [1.12, 4.26, 5.05], [1.12, 1.63, 5.81], [-1.11, 3.74, 6.53], [3.34, 1.09, 7.32], [1.11, 3.2, 8.03], [1.11, 0.58, 8.78], [-1.12, 2.7, 9.5], [3.35, 0.04, 10.28], [1.11, 2.17, 11.0], [-1.11, 4.19, 11.72], [3.34, 1.64, 12.38], [1.11, 1.01, 13.73], [1.11, 3.65, 13.91], [3.34, 1.55, 15.12], [-1.12, 4.11, 15.74], [1.11, 2.07, 16.51], [1.11, 4.67, 17.2], [-1.12, 2.6, 18.0], [1.11, 0.48, 18.71], [1.11, 3.1, 19.47], [3.34, 0.99, 20.18], [-1.11, 3.63, 20.97], [1.11, 1.52, 21.68], [1.11, 4.14, 22.43], [3.34, 2.02, 23.15], [-1.11, 4.68, 23.94], [1.12, 2.56, 24.65], [7.8, 0.62, 2.09], [5.57, 2.66, 2.86], [5.57, 0.06, 3.56], [7.8, 2.13, 4.35], [5.57, 4.26, 5.05], [5.57, 1.63, 5.82], [3.34, 3.74, 6.53], [7.8, 1.09, 7.32], [5.57, 3.2, 8.03], [5.57, 0.58, 8.78], [3.34, 2.7, 9.5], [7.79, 0.04, 10.28], [5.57, 2.16, 11.0], [3.34, 4.19, 11.71], [7.8, 1.64, 12.38], [5.57, 1.01, 13.73], [5.57, 3.65, 13.92], [7.8, 1.55, 15.11], [3.34, 4.11, 15.74], [5.57, 2.07, 16.51], [5.57, 4.67, 17.2], [3.34, 2.6, 18.0], [5.57, 0.48, 18.7], [5.57, 3.1, 19.46], [7.8, 0.99, 20.18], [3.34, 3.63, 20.97], [5.57, 1.52, 21.68], [5.57, 4.14, 22.43], [7.8, 2.02, 23.15], [3.34, 4.68, 23.94], [5.57, 2.56, 24.65], [5.57, 5.35, 2.09], [3.34, 7.39, 2.86], [3.34, 4.79, 3.56], [5.57, 6.86, 4.35], [3.34, 8.98, 5.05], [3.34, 6.35, 5.81], [1.12, 8.46, 6.52], [5.57, 5.82, 7.32], [3.34, 7.93, 8.02], [3.34, 5.3, 8.78], [1.11, 7.42, 9.49], [5.57, 4.76, 10.29], [3.34, 6.89, 10.99], [1.12, 8.93, 11.67], [5.57, 6.37, 12.38], [3.34, 5.74, 13.73], [3.31, 8.37, 13.91], [5.57, 6.28, 15.11], [1.11, 8.84, 15.8], [3.34, 6.8, 16.51], [3.35, 9.4, 17.21], [1.11, 7.32, 18.01], [3.34, 5.2, 18.7], [3.34, 7.83, 19.47], [5.57, 5.71, 20.18], [1.11, 8.36, 20.98], [3.34, 6.24, 21.68], [3.34, 8.87, 22.43], [5.57, 6.75, 23.15], [1.12, 9.41, 23.94], [3.34, 7.28, 24.65], [10.03, 5.35, 2.09], [7.8, 7.39, 2.86], [7.8, 4.79, 3.56], [10.03, 6.86, 4.35], [7.8, 8.98, 5.05], [7.8, 6.35, 5.82], [5.57, 8.46, 6.53], [10.03, 5.82, 7.32], [7.8, 7.93, 8.02], [7.8, 5.3, 8.78], [5.57, 7.42, 9.5], [10.02, 4.76, 10.29], [7.8, 6.89, 10.99], [5.57, 8.92, 11.7], [10.03, 6.37, 12.38], [7.8, 5.74, 13.73], [7.81, 8.38, 13.94], [10.03, 6.28, 15.12], [5.57, 8.83, 15.74], [7.8, 6.79, 16.51], [7.79, 9.4, 17.21], [5.57, 7.32, 18.0], [7.8, 5.2, 18.7], [7.8, 7.83, 19.47], [10.02, 5.71, 20.18], [5.57, 8.36, 20.97], [7.8, 6.24, 21.68], [7.8, 8.87, 22.43], [10.02, 6.75, 23.15], [5.57, 9.41, 23.94], [7.8, 7.28, 24.65], [1.19, 8.41, 13.76]], "top_of_the_easiest_route_A": [[1.11, 3.7, 0.08], [1.11, 1.07, 0.3], [-1.11, 3.19, 1.47], [3.34, 0.53, 25.36], [-1.11, 3.08, 26.03], [5.57, 3.7, 0.08], [5.57, 1.07, 0.3], [3.34, 3.19, 1.47], [7.8, 0.53, 25.36], [3.34, 3.08, 26.03], [3.34, 8.43, 0.08], [3.34, 5.8, 0.3], [1.11, 7.92, 1.47], [5.57, 5.26, 25.36], [1.11, 7.8, 26.03], [7.8, 8.43, 0.08], [7.8, 5.8, 0.3], [5.57, 7.92, 1.47], [10.03, 5.26, 25.36], [5.57, 7.8, 26.03], [3.34, 0.63, 2.09], [1.12, 2.66, 2.86], [1.12, 0.06, 3.55], [3.34, 2.13, 4.35], [1.12, 4.26, 5.05], [1.12, 1.63, 5.81], [-1.11, 3.74, 6.52], [3.35, 1.09, 7.31], [1.12, 3.21, 8.02], [1.12, 0.59, 8.76], [-1.11, 2.7, 9.5], [3.36, 0.05, 10.27], [1.12, 2.17, 10.99], [-1.11, 4.18, 11.71], [3.34, 1.63, 12.38], [1.12, 1.0, 13.73], [1.11, 3.63, 13.96], [3.33, 1.53, 15.11], [-1.12, 4.1, 15.74], [1.11, 2.06, 16.52], [1.11, 4.66, 17.21], [-1.12, 2.59, 18.01], [1.11, 0.47, 18.71], [1.11, 3.1, 19.47], [3.34, 0.99, 20.19], [-1.12, 3.63, 20.98], [1.11, 1.52, 21.68], [1.11, 4.14, 22.43], [3.34, 2.02, 23.15], [-1.11, 4.68, 23.94], [1.11, 2.56, 24.65], [7.8, 0.63, 2.09], [5.57, 2.66, 2.86], [5.57, 0.06, 3.56], [7.8, 2.13, 4.35], [5.57, 4.26, 5.05], [5.57, 1.63, 5.81], [3.35, 3.74, 6.52], [7.8, 1.09, 7.31], [5.57, 3.21, 8.02], [5.58, 0.58, 8.77], [3.35, 2.7, 9.5], [7.8, 0.04, 10.26], [5.58, 2.16, 11.0], [3.35, 4.19, 11.71], [7.8, 1.62, 12.38], [5.56, 1.01, 13.72], [5.57, 3.65, 13.93], [7.79, 1.53, 15.12], [3.34, 4.1, 15.74], [5.56, 2.06, 16.51], [5.56, 4.66, 17.21], [3.34, 2.59, 18.0], [5.56, 0.47, 18.71], [5.56, 3.1, 19.47], [7.79, 0.99, 20.19], [3.34, 3.63, 20.98], [5.57, 1.52, 21.68], [5.57, 4.14, 22.43], [7.8, 2.02, 23.15], [3.34, 4.68, 23.94], [5.57, 2.56, 24.65], [5.57, 5.35, 2.09], [3.34, 7.39, 2.86], [3.34, 4.79, 3.56], [5.57, 6.86, 4.35], [3.35, 8.98, 5.05], [3.35, 6.35, 5.81], [1.12, 8.46, 6.52], [5.57, 5.82, 7.32], [3.35, 7.93, 8.02], [3.35, 5.3, 8.78], [1.12, 7.42, 9.49], [5.57, 4.76, 10.29], [3.35, 6.89, 11.0], [1.13, 8.94, 11.65], [5.57, 6.37, 12.38], [3.34, 5.74, 13.74], [3.35, 8.38, 14.02], [5.56, 6.26, 15.12], [1.12, 8.84, 15.78], [3.34, 6.78, 16.52], [3.34, 9.39, 17.23], [1.11, 7.32, 18.01], [3.34, 5.19, 18.71], [3.34, 7.82, 19.47], [5.57, 5.71, 20.18], [1.11, 8.36, 20.98], [3.34, 6.24, 21.68], [3.34, 8.87, 22.44], [5.57, 6.75, 23.15], [1.11, 9.41, 23.94], [3.34, 7.28, 24.65], [10.03, 5.35, 2.09], [7.8, 7.39, 2.86], [7.8, 4.79, 3.56], [10.03, 6.86, 4.35], [7.8, 8.98, 5.04], [7.8, 6.35, 5.81], [5.57, 8.46, 6.52], [10.03, 5.82, 7.32], [7.8, 7.93, 8.02], [7.8, 5.31, 8.78], [5.57, 7.43, 9.49], [10.04, 4.76, 10.28], [7.79, 6.88, 10.98], [5.58, 8.92, 11.69], [10.05, 6.33, 12.38], [7.8, 5.73, 13.74], [7.77, 8.39, 14.09], [10.02, 6.27, 15.13], [5.55, 8.83, 15.76], [7.79, 6.79, 16.52], [7.79, 9.39, 17.23], [5.56, 7.32, 18.01], [7.79, 5.19, 18.71], [7.79, 7.82, 19.47], [10.02, 5.71, 20.18], [5.57, 8.36, 20.98], [7.8, 6.24, 21.68], [7.8, 8.87, 22.44], [10.02, 6.75, 23.15], [5.57, 9.41, 23.94], [7.8, 7.28, 24.65], [0.29, 7.92, 12.96]]}, "run_times": ["search for forms and paths on the learned potential PET-MAD, 18 runs (128 to 145 atoms): 2 to 2,151 s each on 8 vCPUs (AMD EPYC, Intel Xeon).", "search for forms and paths on the learned potential PET-MAD (145 atoms): 2,322 s on 16 vCPUs (AMD EPYC).", "r²SCAN relaxations of forms, paths and saddles in the DFT code, 45 runs (144 to 145 atoms): 28 to 1,742 s each on 16 vCPUs (AMD EPYC, Intel Xeon).", "r²SCAN single point, with a search for lower electronic states, in the DFT code, 19 runs (129 to 145 atoms): 32 to 55 s each on one H200.", "PBEsol stresses of the perfect crystal, for its lattice, in the DFT code (1 atoms): 5 s on 16 vCPUs (AMD EPYC).", "PBEsol single point, with a search for lower electronic states, in the DFT code, 3 runs (128 to 144 atoms): 217 to 565 s each on 16 vCPUs (AMD EPYC).", "RPBE stresses of the perfect crystal, for its lattice, in the DFT code (1 atoms): 4 s on 16 vCPUs (AMD EPYC).", "RPBE single point, with a search for lower electronic states, in the DFT code, 3 runs (128 to 144 atoms): 160 to 531 s each on 16 vCPUs (AMD EPYC).", "r²SCAN relaxations of forms, paths and saddles in the DFT code, in which at least one calculation stopped for want of memory, 2 runs: 273 to 290 s each on 8 vCPUs (AMD EPYC).", "PBEsol single point, with a search for lower electronic states, in the DFT code, 9 runs (128 to 145 atoms): 27 to 37 s each on one H200.", "RPBE single point, with a search for lower electronic states, in the DFT code, 9 runs (128 to 145 atoms): 20 to 65 s each on one H200.", "r²SCAN single point, with a search for lower electronic states, in the DFT code, 3 runs (128 to 144 atoms): 387 to 959 s each on 16 vCPUs (AMD EPYC).", "r²SCAN relaxations of forms, paths and saddles in the DFT code, 5 runs (128 to 129 atoms): 92 to 559 s each on 8 vCPUs (AMD EPYC)."]}